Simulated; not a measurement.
{"series": "Ordered monolayers: R = phenyl; bare TiC(100); 4.29 molecules per nm²", "what_changes": "the head", "about": "These values are gathered from the members' own records, and the series may have further members that aren't given here. A pair of members is compared in the methods that have both. The methods disagree on it if two put it in opposite orders, each by more than any stated margin, and it's otherwise too close to tell if one is within that margin. Signs are counted likewise. A percentage is null where the mean size is within the margin. Agreement between methods doesn't show that they're right.", "quantities": [{"quantity": "the energy of the equation, per molecule, in eV", "methods_and_checks": ["Plane-wave PAW DFT in VASP 6.6.1, at 0 K with no vibrations. rev-vdW-DF2 relaxed the structures, and r²SCAN+rVV10, optB88-vdW and BEEF-vdW are single points on those. This slab is thin: with four more planes, two layers' changes of work function moved by 0.10 and 0.06 eV (5 and 19%), and the energy moved by at most 0.05 eV (4%). These calculations missed our marks against measured monolayers, as their changes of work function are off by 69 to 87%, mostly too negative, and their energies are unchecked. A second, harder search of 55 random layers found a packing over 0.1 eV lower for 3 of them, by up to 0.3 eV (16%). It moved their changes of work function, which depend strongly on the packing, by about 0.14 eV (12%) on average, and by up to 1.6 eV."], "members": [{"member": "R–COOH → RCOO* + ½ H₂", "rev-vdW-DF2": -1.36, "r²SCAN+rVV10": -1.44, "optB88-vdW": -1.65, "BEEF-vdW": -1.08}, {"member": "R–PO(OH)₂ → RPO₃H* + ½ H₂", "rev-vdW-DF2": -2.05, "r²SCAN+rVV10": -2.21, "optB88-vdW": -2.39, "BEEF-vdW": -1.47}, {"member": "R–SH → RS* + ½ H₂", "rev-vdW-DF2": -0.96, "r²SCAN+rVV10": -0.97, "optB88-vdW": -1.09, "BEEF-vdW": -0.48}], "agreement": {"margin": 0.1, "all methods": {"on_each_member's_sign": {"agree": 3, "disagree": 0}, "on_each_pair's_order": {"agree": 3, "disagree": 0}}, "r²SCAN+rVV10 against rev-vdW-DF2": {"on_each_member's_sign": {"agree": 3, "disagree": 0}, "on_each_pair's_order": {"agree": 3, "disagree": 0}, "mean_difference": -0.0833, "mean_absolute_difference_as_percent_of_the_mean_size": 5.7, "mean_absolute_difference_in_changes_between_members_as_percent_of_their_mean_size": 13.8}, "optB88-vdW against rev-vdW-DF2": {"on_each_member's_sign": {"agree": 3, "disagree": 0}, "on_each_pair's_order": {"agree": 3, "disagree": 0}, "mean_difference": -0.253, "mean_absolute_difference_as_percent_of_the_mean_size": 17.4, "mean_absolute_difference_in_changes_between_members_as_percent_of_their_mean_size": 19.3}, "BEEF-vdW against rev-vdW-DF2": {"on_each_member's_sign": {"agree": 3, "disagree": 0}, "on_each_pair's_order": {"agree": 3, "disagree": 0}, "mean_difference": 0.447, "mean_absolute_difference_as_percent_of_the_mean_size": 30.7, "mean_absolute_difference_in_changes_between_members_as_percent_of_their_mean_size": 27.5}}}, {"quantity": "the change of work function, in eV", "methods_and_checks": ["Plane-wave PAW DFT in VASP 6.6.1, at 0 K with no vibrations. rev-vdW-DF2 relaxed the structures, and r²SCAN+rVV10, optB88-vdW and BEEF-vdW are single points on those. This slab is thin: with four more planes, two layers' changes of work function moved by 0.10 and 0.06 eV (5 and 19%), and the energy moved by at most 0.05 eV (4%). These calculations missed our marks against measured monolayers, as their changes of work function are off by 69 to 87%, mostly too negative, and their energies are unchecked. A second, harder search of 55 random layers found a packing over 0.1 eV lower for 3 of them, by up to 0.3 eV (16%). It moved their changes of work function, which depend strongly on the packing, by about 0.14 eV (12%) on average, and by up to 1.6 eV."], "members": [{"member": "R–COOH → RCOO* + ½ H₂", "rev-vdW-DF2": -0.79, "r²SCAN+rVV10": -0.78, "optB88-vdW": -0.76, "BEEF-vdW": -0.65}, {"member": "R–PO(OH)₂ → RPO₃H* + ½ H₂", "rev-vdW-DF2": -0.52, "r²SCAN+rVV10": -0.48, "optB88-vdW": -0.49, "BEEF-vdW": -0.36}, {"member": "R–SH → RS* + ½ H₂", "rev-vdW-DF2": -0.78, "r²SCAN+rVV10": -0.77, "optB88-vdW": -0.75, "BEEF-vdW": -0.64}], "agreement": {"margin": 0.3, "all methods": {"on_each_member's_sign": {"agree": 3, "disagree": 0}, "on_each_pair's_order": {"agree": 0, "disagree": 0, "too_close_to_tell": 3}}, "r²SCAN+rVV10 against rev-vdW-DF2": {"on_each_member's_sign": {"agree": 3, "disagree": 0}, "on_each_pair's_order": {"agree": 0, "disagree": 0, "too_close_to_tell": 3}, "mean_difference": 0.02, "mean_absolute_difference_as_percent_of_the_mean_size": 2.9, "mean_absolute_difference_in_changes_between_members_as_percent_of_their_mean_size": null}, "optB88-vdW against rev-vdW-DF2": {"on_each_member's_sign": {"agree": 3, "disagree": 0}, "on_each_pair's_order": {"agree": 0, "disagree": 0, "too_close_to_tell": 3}, "mean_difference": 0.03, "mean_absolute_difference_as_percent_of_the_mean_size": 4.3, "mean_absolute_difference_in_changes_between_members_as_percent_of_their_mean_size": null}, "BEEF-vdW against rev-vdW-DF2": {"on_each_member's_sign": {"agree": 3, "disagree": 0}, "on_each_pair's_order": {"agree": 0, "disagree": 0, "too_close_to_tell": 3}, "mean_difference": 0.147, "mean_absolute_difference_as_percent_of_the_mean_size": 21.1, "mean_absolute_difference_in_changes_between_members_as_percent_of_their_mean_size": null}}}]}